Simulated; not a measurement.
{"property": "how strain changes a point defect's energies", "host": "zinc-blende BN", "formula": "BN", "defect": "C on a site of N paired with a vacancy of B", "symbol": "C_N–v_B", "method": "Plane-wave PAW DFT, in a supercell of 256 sites with one k-point away from Γ, Gaussian smearing of 0.01 eV and no symmetry, at 0 K and without vibrations, dispersion or spin–orbit coupling. Each charge starts from its own lowest site, structure and spin, which a search of many sites, rebonded shapes and random moves had found in r²SCAN and HSE06, without strain and with an older build. HSE06 relaxed the atoms to 0.005 eV/Å without strain, and to 0.01 at each strain of the series. DD-r²SCAN and r²SCAN each moved the atoms again, without strain. Each method has its own lattice and elastic constants, and its cutoff's middle is 510 eV in HSE06, 570 eV in DD-r²SCAN and 570 eV in r²SCAN. DD-r²SCAN is a dielectric-dependent global hybrid on r²SCAN, whose 22.4% of exact exchange is the inverse of r²SCAN's optical permittivity. G₀W₀ gives only the slope of the host's gap, on r²SCAN's orbitals and lattice and among 6×6×6 k-points. Each relaxed cell was searched for lower electronic states, with an open shell's net spin held. A strained one starts from the unstrained structure and magnetic order, so another form may come lower under strain. Dipoles come from the stress less the perfect supercell's, averaged over the defect's own symmetry. Charged formation energies have Kumagai and Oba's correction, with r²SCAN's static permittivity and its slope in the strain. Their dipoles take the band edge's own slope, in place of the program's estimated offset.", "known_error": "Against measurements, and as a share of their mean size, HSE06 missed the volumes of 12 dopants in Si, Ge, GaAs and diamond by 20% on average, the pressure shifts of 16 levels in Si, Ge, GaAs and InP by 19%, and the traceless dipoles of 6 defects in Si and diamond by 26%, with every clear sign right. Most of those levels' shifts are largely the band's own. No other host was checked, and so no oxide or nitride.", "definitions": "Strain and stress are positive in tension. The conventional cell's a lies along x and its b in the plane of x and y, and tensors are listed as xx, yy, zz, yz, xz and xy. The elastic dipole is minus the formation energy's slope in the strain, with the atoms' chemical potentials fixed. The relaxation volume is that energy's slope in the pressure, where 1 Å³ is 6.24 meV/GPa. It's the crystal's change of volume at a fixed number of sites. An atom's listed neighbours are only its nearest, and may leave out bonds that are over about a tenth longer. So these volumes and the series leave out the new site that a vacancy's atom may take elsewhere, which its formation volume and enthalpy would include. A charged defect's values depend on where its electrons go, and have the Fermi level tied to the valence band's top unless they name the conduction band. Where a strain splits either edge, dipoles and slopes take its mean, while the series takes the highest valence state and the lowest conduction one. Under biaxial strain the crystal is a film on the named plane with a free face, and under uniaxial stress a bar along the named direction with free sides, both by linear elasticity. Slopes are for the printed orientation under each equivalent plane or direction. The series takes at each sign the one that lowers the energy most, as if the defect could turn. Each charge is oriented and turned by itself, so the difference of two charges' printed slopes needn't be a level's.", "notes": ["By the search it can also take the charge -3 and +1, at which it wasn't strained.", "At a biaxial strain of -2% in HSE06, the charge -1 may have changed its form, as its spin moved."], "host_crystal": {"space_group": "F-43m", "a_b_c_Å": {"HSE06": [3.596, 3.596, 3.596], "DD-r²SCAN": [3.592, 3.592, 3.592], "r²SCAN": [3.61, 3.61, 3.61]}, "volume_per_atom_Å3": {"HSE06": 5.81, "DD-r²SCAN": 5.79, "r²SCAN": 5.88}, "bulk_modulus_GPa": {"HSE06": 404, "DD-r²SCAN": 411, "r²SCAN": 390}, "elastic_constants_in_HSE06_GPa": {"C11": 841, "C12": 186, "C44": 482}, "band_gap_eV": {"HSE06": 5.8, "DD-r²SCAN": 6.7, "r²SCAN": 5.0}, "gap_under_pressure_meV_per_GPa": {"HSE06": 3.3, "DD-r²SCAN": 3.8, "r²SCAN": 3.3, "G₀W₀": 5.0}, "dipole_to_add_per_unit_charge_for_the_conduction_band_in_HSE06_eV": [1.3, 1.3, 1.3, 0.0, 0.0, 0.0]}, "states": [{"charge": 0, "net_spin_μB": 2, "structure_in_HSE06": {"point_group_within_0.04_Å": "3m", "in_words": "One C has 3 B at 1.55 Å, and lies 0.16 Å from a site of N, which in the perfect crystal has 4 neighbours at a mean 1.56 Å. A site of B, which in the perfect crystal has 4 neighbours at a mean 1.56 Å, is empty, with 3 N at 1.67 Å and 1 C at 1.72 Å from its middle. The largest moments, in μB, are 0.50 on N, 0.50 on N and 0.50 on N.", "nearest_atoms_Å": ["C 0.49 0.49 -0.49", "B 1.31 1.31 0.55", "B 1.31 -0.55 -1.31", "B -0.55 1.31 -1.31", "N -1.46 -1.46 -0.48", "N -1.46 0.48 1.46", "N 0.48 -1.46 1.46"]}, "Bader_charges_and_volumes_in_HSE06": "C -1.63 e and 11.0 Å³; the perfect host's B +2.24 e and 1.5 Å³; the perfect host's N -2.24 e and 10.1 Å³", "elastic_dipole_eV": {"HSE06": [6.2, 6.2, 6.2, 3.1, 3.1, -3.1], "DD-r²SCAN": [6.3, 6.3, 6.3, 3.2, 3.2, -3.2], "r²SCAN": [6.1, 6.1, 6.1, 3.1, 3.1, -3.1]}, "relaxation_volume_Å3": {"HSE06": 2.5, "DD-r²SCAN": 2.5, "r²SCAN": 2.5}, "slopes_of_the_formation_energy": {"meV_per_%_of_biaxial_strain": {"(0 0 1), (0 1 0), (1 0 0)": {"HSE06": -97, "DD-r²SCAN": -99, "r²SCAN": -96}}, "meV_per_%_of_strain_under_uniaxial_stress": {"[1 1 0], [1 0 -1], [0 1 -1]": {"HSE06": -19, "DD-r²SCAN": -19, "r²SCAN": -18}, "[1 -1 0], [0 1 1], [1 0 1]": {"HSE06": -79, "DD-r²SCAN": -81, "r²SCAN": -79}}}}, {"charge": -1, "net_spin_μB": 1, "structure_in_HSE06": {"point_group_within_0.04_Å": "m", "in_words": "One C has 3 B at 1.55 to 1.56 Å, and lies on a site of N, which in the perfect crystal has 4 neighbours at a mean 1.56 Å. A site of B, which in the perfect crystal has 4 neighbours at a mean 1.56 Å, is empty, with 3 N at 1.65 to 1.71 Å and 1 C at 1.69 Å from its middle. The largest moments, in μB, are 0.57 on N.", "nearest_atoms_Å": ["C 0.48 0.49 -0.49", "B -0.54 1.31 -1.31", "B 1.30 1.31 0.55", "B 1.30 -0.55 -1.31", "N -1.40 -1.44 -0.49", "N -1.40 0.49 1.45", "N 0.51 -1.47 1.47"]}, "Bader_charges_and_volumes_in_HSE06": "C -1.62 e and 10.9 Å³", "elastic_dipole_eV": {"HSE06": [3.1, 8.2, 8.2, 6.8, 4.0, -4.0], "DD-r²SCAN": [3.3, 8.7, 8.7, 6.8, 4.0, -4.0], "r²SCAN": [3.3, 7.9, 7.9, 6.8, 3.8, -3.8]}, "relaxation_volume_Å3": {"HSE06": 2.6, "DD-r²SCAN": 2.7, "r²SCAN": 2.6}, "relaxation_volume_with_the_Fermi_level_at_the_conduction_band_Å3": {"HSE06": 2.1, "DD-r²SCAN": 2.1, "r²SCAN": 2.1}, "slopes_of_the_formation_energy": {"meV_per_%_of_biaxial_strain": {"(0 0 1), (0 1 0)": {"HSE06": -77, "DD-r²SCAN": -83, "r²SCAN": -79}, "(1 0 0)": {"HSE06": -151, "DD-r²SCAN": -159, "r²SCAN": -145}}, "meV_per_%_of_strain_under_uniaxial_stress": {"[1 1 0], [1 0 -1]": {"HSE06": 0, "DD-r²SCAN": -2, "r²SCAN": -1}, "[1 -1 0], [1 0 1]": {"HSE06": -78, "DD-r²SCAN": -81, "r²SCAN": -78}, "[0 1 1]": {"HSE06": -143, "DD-r²SCAN": -148, "r²SCAN": -140}, "[0 1 -1]": {"HSE06": -9, "DD-r²SCAN": -13, "r²SCAN": -6}}}}, {"charge": -2, "net_spin_μB": 0, "structure_in_HSE06": {"point_group_within_0.04_Å": "3m", "in_words": "One C has 3 B at 1.55 Å, and lies on a site of N, which in the perfect crystal has 4 neighbours at a mean 1.56 Å. A site of B, which in the perfect crystal has 4 neighbours at a mean 1.56 Å, is empty, with 1 C at 1.67 Å and 3 N at 1.67 Å from its middle.", "nearest_atoms_Å": ["C -0.48 0.48 0.48", "B 0.54 1.31 1.31", "B -1.31 1.31 -0.54", "B -1.31 -0.54 1.31", "N -0.52 -1.43 -1.43", "N 1.43 0.52 -1.43", "N 1.43 -1.43 0.52"]}, "Bader_charges_and_volumes_in_HSE06": "C -1.62 e and 10.8 Å³", "elastic_dipole_eV": {"HSE06": [8.1, 8.1, 8.1, -6.9, 6.9, 6.9], "DD-r²SCAN": [8.6, 8.6, 8.6, -6.9, 6.9, 6.9], "r²SCAN": [8.0, 8.0, 8.0, -6.7, 6.7, 6.7]}, "relaxation_volume_Å3": {"HSE06": 3.2, "DD-r²SCAN": 3.3, "r²SCAN": 3.3}, "relaxation_volume_with_the_Fermi_level_at_the_conduction_band_Å3": {"HSE06": 2.2, "DD-r²SCAN": 2.1, "r²SCAN": 2.2}, "slopes_of_the_formation_energy": {"meV_per_%_of_biaxial_strain": {"(0 0 1), (0 1 0), (1 0 0)": {"HSE06": -127, "DD-r²SCAN": -134, "r²SCAN": -127}}, "meV_per_%_of_strain_under_uniaxial_stress": {"[1 1 0], [0 1 -1], [1 0 1]": {"HSE06": -132, "DD-r²SCAN": -136, "r²SCAN": -130}, "[1 -1 0], [1 0 -1], [0 1 1]": {"HSE06": 4, "DD-r²SCAN": 0, "r²SCAN": 3}}}}], "levels": [{"transition": "(0/-1)", "above_the_valence_band_eV": {"HSE06": 2.09, "DD-r²SCAN": 2.5, "r²SCAN": 1.53}, "growth_of_its_distance_from_the_valence_band_meV_per_GPa": {"HSE06": 1, "DD-r²SCAN": 1, "r²SCAN": 1}, "growth_of_its_distance_from_the_conduction_band_meV_per_GPa": {"HSE06": 3, "DD-r²SCAN": 2, "r²SCAN": 3}}, {"transition": "(-1/-2)", "above_the_valence_band_eV": {"HSE06": 2.72, "DD-r²SCAN": 3.12, "r²SCAN": 2.21}, "growth_of_its_distance_from_the_valence_band_meV_per_GPa": {"HSE06": 4, "DD-r²SCAN": 4, "r²SCAN": 4}, "growth_of_its_distance_from_the_conduction_band_meV_per_GPa": {"HSE06": -1, "DD-r²SCAN": 0, "r²SCAN": -1}}], "agreement_of_the_methods": "Each of the defect's volumes and slopes has 3 methods. Of the 16 that aren't close to zero, they agree on every sign, and their range is a median 4% of the largest size. They agree on the order of the charges' volumes.", "series_in_HSE06": {"hydrostatic_pressure": {"volume_change_%": [-1.5, 0.0, 1.5], "pressure_GPa": [6.24, 0.0, -5.89], "band_gap_eV": [5.824, 5.805, 5.784], "charge_0": {"change_in_formation_energy_meV": [88, 0, -98], "mean_distance_from_C_to_its_3_nearest_B_Å": [1.55, 1.555, 1.56], "mean_distance_from_an_empty_site_of_B_to_its_neighbours_Å": [1.665, 1.685, 1.704]}, "charge_-1": {"change_in_formation_energy_meV": [92, 0, -104], "mean_distance_from_C_to_its_3_nearest_B_Å": [1.549, 1.554, 1.56], "mean_distance_from_an_empty_site_of_B_to_its_neighbours_Å": [1.655, 1.675, 1.694]}, "charge_-2": {"change_in_formation_energy_meV": [118, 0, -130], "mean_distance_from_C_to_its_3_nearest_B_Å": [1.549, 1.554, 1.559], "mean_distance_from_an_empty_site_of_B_to_its_neighbours_Å": [1.651, 1.67, 1.689]}, "(0/-1)_above_the_valence_band_eV": [2.094, 2.089, 2.084], "(-1/-2)_above_the_valence_band_eV": [2.743, 2.718, 2.692]}, "biaxial_strain_on_(0 0 1)_unless_another_is_named": {"strain_%": [-2.0, -1.0, 0.0, 1.0, 2.0], "stress_GPa": [-20.32, -9.8, 0.0, 9.12, 17.6], "volume_change_per_unit_strain": 1.56, "band_gap_eV": [5.566, 5.687, 5.805, 5.522, 5.257], "rise_of_the_valence_top_beyond_its_mean_slope_meV": [110, 52, 0, 95, 186], "what_spin–orbit_coupling_would_add_to_that_rise_meV": [-1, -1, 0, -8, -7], "charge_0": {"change_in_formation_energy_meV": [127, 81, 0, -112, -251], "mean_distance_from_C_to_its_3_nearest_B_Å": [1.544, 1.549, 1.555, 1.561, 1.567], "mean_distance_from_an_empty_site_of_B_to_its_neighbours_Å": [1.645, 1.665, 1.685, 1.705, 1.724]}, "charge_-1": {"plane": ["(0 0 1)", "(0 0 1)", null, "(1 0 0)", "(1 0 0)"], "change_in_formation_energy_meV": [-89, -8, 0, -257, -530], "mean_distance_from_C_to_its_3_nearest_B_Å": [1.544, 1.549, 1.554, 1.56, 1.566], "mean_distance_from_an_empty_site_of_B_to_its_neighbours_Å": [1.627, 1.651, 1.675, 1.693, 1.712]}, "charge_-2": {"change_in_formation_energy_meV": [-40, 6, 0, -336, -693], "mean_distance_from_C_to_its_3_nearest_B_Å": [1.544, 1.548, 1.554, 1.559, 1.565], "mean_distance_from_an_empty_site_of_B_to_its_neighbours_Å": [1.629, 1.65, 1.67, 1.69, 1.709]}, "(0/-1)_above_the_valence_band_eV": [1.873, 2.0, 2.089, 1.944, 1.81], "(-1/-2)_above_the_valence_band_eV": [2.766, 2.732, 2.718, 2.639, 2.555]}, "uniaxial_stress_along_[1 1 0]_unless_another_is_named": {"strain_%": [-1.0, 0.0, 1.0], "stress_GPa": [-9.84, 0.0, 9.25], "volume_change_per_unit_strain": 0.79, "band_gap_eV": [5.718, 5.805, 5.655], "rise_of_the_valence_top_beyond_its_mean_slope_meV": [53, 0, 47], "what_spin–orbit_coupling_would_add_to_that_rise_meV": [-7, 0, -7], "charge_0": {"direction": ["[1 1 0]", null, "[1 -1 0]"], "change_in_formation_energy_meV": [7, 0, -85], "mean_distance_from_C_to_its_3_nearest_B_Å": [1.555, 1.555, 1.561], "mean_distance_from_an_empty_site_of_B_to_its_neighbours_Å": [1.673, 1.685, 1.693]}, "charge_-1": {"direction": ["[1 1 0]", null, "[0 1 1]"], "change_in_formation_energy_meV": [-69, 0, -192], "mean_distance_from_C_to_its_3_nearest_B_Å": [1.555, 1.554, 1.56], "mean_distance_from_an_empty_site_of_B_to_its_neighbours_Å": [1.662, 1.675, 1.682]}, "charge_-2": {"direction": ["[1 -1 0]", null, "[1 1 0]"], "change_in_formation_energy_meV": [-126, 0, -231], "mean_distance_from_C_to_its_3_nearest_B_Å": [1.554, 1.554, 1.559], "mean_distance_from_an_empty_site_of_B_to_its_neighbours_Å": [1.658, 1.67, 1.678]}, "(0/-1)_above_the_valence_band_eV": [2.014, 2.089, 1.982], "(-1/-2)_above_the_valence_band_eV": [2.66, 2.718, 2.679]}}, "run_times": ["HSE06 relaxation and search for lower states of the perfect supercell, in the DFT code (256 atoms): 29 s on one H200.", "HSE06 relaxation and search for lower states, in the DFT code, 3 runs (255 atoms): 38 to 69 s each on one H100.", "HSE06 relaxations and searches for lower states under strain of the perfect supercell, in the DFT code (256 atoms): 44 s on one H100.", "HSE06 relaxations and searches for lower states under strain of the perfect supercell, in the DFT code, 5 runs (256 atoms): 42 to 103 s each on one H200.", "HSE06 relaxations and searches for lower states under strain, in the DFT code, 3 runs (255 atoms): 171 to 271 s each on one H100.", "DD-r²SCAN relaxation and search for lower states of the perfect supercell, in the DFT code (256 atoms): 29 s on one H200.", "DD-r²SCAN relaxation and search for lower states, in the DFT code, 3 runs (255 atoms): 40 to 47 s each on one H100.", "r²SCAN relaxation and search for lower states of the perfect supercell, in the DFT code (256 atoms): 100 s on 8 vCPUs (AMD EPYC).", "r²SCAN relaxation and search for lower states, in the DFT code, 3 runs (255 atoms): 244 to 371 s each on 8 vCPUs (AMD EPYC, Intel Xeon)."]}